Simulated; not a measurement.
{"series": "Thermal ALD on Rh(111) from Rh(C2H4)2(acac)", "what_changes": "the co-reactant", "about": "These values are gathered from the members' own records, and the series may have further members that aren't given here. A pair of members is compared in the methods that have both. The methods disagree on it if two put it in opposite orders, each by more than any stated margin, and it's otherwise too close to tell if one is within that margin. Signs are counted likewise. A percentage is null where the mean size is within the margin. Agreement between methods doesn't show that they're right.", "quantities": [{"quantity": "the lowest temperature at which the film grows, limited or not, in K", "methods_and_checks": ["Our own mean-field simulations of thermal ALD on one face of the film, every 25 °C from 50 to 650 °C, with rate constants from plane-wave DFT: rev-vdW-DF2's structures and vibrations, and each functional's single points. Doses are 10 Pa of the precursor for 2 s and 100 Pa of each co-reactant for 10 s. optB88-vdW is close kin to rev-vdW-DF2, and RPBE has no dispersion, which can give a molecule a false barrier to landing. The model has only the film's own surface and buries free carbon only where a quantity says so, so it can miss the decomposition that ends a real window. It assumes that by-products never return, so that an uphill cycle can run, that a dose of Si or B limits itself, and that just one layer of a compound film can react in a cycle, and mixes freely. It also assumes that H and a co-reactant's own species don't crowd the precursor's, though in DFT's layers they do. Many windows rest on that, so a note gives rev-vdW-DF2's value with shared crowding where it differs. Each cycle has its own list of steps, whose choice can change a carbon-bearing precursor's growth hundreds of times, and decide whether there is any. A full layer can jam, since a step's products need their whole size in it, which can give a false lack of growth. Growth can be very sensitive to those sizes: making one residue 7% smaller cut one cycle's a hundredfold, and giving fragments that differ only in H their own sizes, in place of one, moved some onsets by over 200 K, in several functionals alike. Growth counts as the film's where it's near its composition, the precursor doesn't go on depositing with its residues, and no one foreign solid stays favoured, with over one atom a nm² of its foreign elements on the face, through all the doses (in unlimited growth, the precursor's) of the last cycle, or of most of the last ones where they swing. One usually is after some dose, so a real film may be impure. Growth doesn't count as self-limited where a longer dose of the precursor, or of a co-reactant with Al or Zn, was found to raise the deposit steeply, to several layers. All four functionals put every checked deposition from a halide, a carbonyl or RuO4 too far uphill, by about half of its enthalpy's mean size, so a lack of growth, or etching, may be false even where they agree. This model missed our pass mark against published processes (70% of each outcome right, and temperatures within 50 K, better than guessing their median and 75% in order). So did an earlier version, whose cases guided its changes. It ran at its own doses, on flat faces, and is fitted to no case, but wasn't built blind to any. Growth counted, self-limited or not, at any temperature that the paper tried, unless one foreign solid stayed favoured. The figures are rev-vdW-DF2's. Its new cases are too few for a pass. Of 6 processes that grew the metal, it grew it in 3, but all of those are just old cases with one more dose. In 6 that grew an oxide or a nitride, it grew no metal, but nothing else either. For 7 precursors, its temperatures of decomposition were a mean 219 K from the published ones (42% of the absolute temperature; +162 K with its sign), or 120 K (23%; +40 K) if their carbon can become graphite, against 85 K for guessing their median. Many of the published ones are only upper bounds, and one is disputed. On the old cases, which are no test of the changes, it grew the metal in 19 of the 24 that did (RPBE in 4, and rev-vdW-DF2 in 2 if every adsorbate crowds every other), and wrongly in 3 of the 11 that didn't. It was off by 78 K (16%; +58 K) in 18 lowest reported temperatures of growth, against 47 K for guessing, and by 267 K (50%; +255 K) in 8 of decomposition, or 126 K (24%; +37 K) with graphite, against 86 K. Temperatures outside 50 to 650 °C count as those ends, and without graphite 9 of the 15 precursors didn't decompose below 650 °C. Most of the processes that grew the metal burn the ligands of Ru, Rh or Ir, and none confirms the model's growth from a chloride, or of a silicide or an aluminide. The model also missed our pass mark on published processes for Co, Cu, Ni, Pt, W and four nitrides, with no silicide or aluminide among them. They were listed beforehand, but the model was then changed after runs on closely related cycles, and a few weren't calculated. In rev-vdW-DF2 it grew the metal in 13 of 15 that did (7 if every adsorbate crowds every other, and 4 in RPBE), though two of those were only a Cu precursor's own decomposition. The count stayed at 13 until more of nitrogen's steps were added, which made it 14, but that came after these results had been seen, so the gain is no test. It grew the metal in just 2 of 12 more that had been set aside as poorer tests. It grew a conducting nitride in 2 of 10 that did, and only from 450 °C. Of 28 that gave an oxide, another nitride or nothing, it wrongly grew the conductor in 11 (4 with that crowding), and nothing in 14. With O₂ or O₃ as the only co-reactant, all 12 processes of Co, Cu, Ni and W really gave oxides, but it gave the metal in 7. It was off by a mean 122 K (23% of the absolute temperature; +89 K with its sign) in 11 lowest reported temperatures of growth, most of all on the nitrides, against 79 K for guessing their median. In 11 temperatures of decomposition, many only bounds and none on Cu or Ni, it was off by 264 K (51%; +264 K), or 135 K (26%; +84 K) with graphite, against 66 K. Those figures count as 650 °C the 2 that didn't grow below that, and the 7 that didn't decompose (1 with graphite)."], "members": [{"member": "(CH3)2NNH2", "note": "None up to 923 K in rev-vdW-DF2, r²SCAN+rVV10, optB88-vdW and RPBE. With shared crowding, 598 K. The cycles already deposit from 523 K in rev-vdW-DF2 (solid C), 548 K in r²SCAN+rVV10 (solid C) and 473 K in optB88-vdW (solid C), and only the favouring of that solid keeps this from counting. How much of it would form wasn't calculated. The precursor's carbon has no sink in the model's main runs, so any that stays shuts the face, and limits the growth by assumption. A lack of deposition by the precursor alone, or a window's upper end, is therefore no sign that it's stable. In the other limit, if its carbon can also become graphite with no barrier, which may be too easy, the precursor alone first goes on depositing at 150 °C in rev-vdW-DF2. Only bare C atoms and chains become graphite, so any other fragments can jam the face, and delay that by over 100 K."}, {"member": "(CH3)3CNH2", "note": "None up to 923 K in rev-vdW-DF2, r²SCAN+rVV10, optB88-vdW and RPBE. The cycles already deposit from 698 K in optB88-vdW (solid C), and only the favouring of that solid keeps this from counting. How much of it would form wasn't calculated. The precursor's carbon has no sink in the model's main runs, so any that stays shuts the face, and limits the growth by assumption. A lack of deposition by the precursor alone, or a window's upper end, is therefore no sign that it's stable. In the other limit, if its carbon can also become graphite with no barrier, which may be too easy, the precursor alone first goes on depositing at 150 °C in rev-vdW-DF2. Only bare C atoms and chains become graphite, so any other fragments can jam the face, and delay that by over 100 K."}, {"member": "Al(CH3)3", "note": "None up to 923 K in rev-vdW-DF2, r²SCAN+rVV10, optB88-vdW and RPBE. The precursor's carbon has no sink in the model's main runs, so any that stays shuts the face, and limits the growth by assumption. A lack of deposition by the precursor alone, or a window's upper end, is therefore no sign that it's stable. In the other limit, if its carbon can also become graphite with no barrier, which may be too easy, the precursor alone first goes on depositing at 150 °C in rev-vdW-DF2. Only bare C atoms and chains become graphite, so any other fragments can jam the face, and delay that by over 100 K. Near or below the simulated amounts of CHC*, DFT's layers rebuild the face or react, so their saturation is unsure, and a real face may go on reacting."}, {"member": "AlH3(N(CH3)3)", "note": "None up to 923 K in rev-vdW-DF2, r²SCAN+rVV10, optB88-vdW and RPBE. The precursor's carbon has no sink in the model's main runs, so any that stays shuts the face, and limits the growth by assumption. A lack of deposition by the precursor alone, or a window's upper end, is therefore no sign that it's stable. In the other limit, if its carbon can also become graphite with no barrier, which may be too easy, the precursor alone first goes on depositing at 150 °C in rev-vdW-DF2. Only bare C atoms and chains become graphite, so any other fragments can jam the face, and delay that by over 100 K."}, {"member": "B2H6", "note": "None up to 923 K in rev-vdW-DF2, r²SCAN+rVV10, optB88-vdW and RPBE. The precursor's carbon has no sink in the model's main runs, so any that stays shuts the face, and limits the growth by assumption. A lack of deposition by the precursor alone, or a window's upper end, is therefore no sign that it's stable. In the other limit, if its carbon can also become graphite with no barrier, which may be too easy, the precursor alone first goes on depositing at 150 °C in rev-vdW-DF2. Only bare C atoms and chains become graphite, so any other fragments can jam the face, and delay that by over 100 K. Near or below the simulated amounts of B* and CHC*, DFT's layers rebuild the face or react, so their saturation is unsure, and a real face may go on reacting."}, {"member": "CH3CH(CH3)OH", "note": "None up to 923 K in rev-vdW-DF2, r²SCAN+rVV10, optB88-vdW and RPBE. The cycles already deposit from 898 K in r²SCAN+rVV10 (solid C) and 723 K in optB88-vdW (solid C), and only the favouring of that solid keeps this from counting. How much of it would form wasn't calculated. The precursor's carbon has no sink in the model's main runs, so any that stays shuts the face, and limits the growth by assumption. A lack of deposition by the precursor alone, or a window's upper end, is therefore no sign that it's stable. In the other limit, if its carbon can also become graphite with no barrier, which may be too easy, the precursor alone first goes on depositing at 150 °C in rev-vdW-DF2. Only bare C atoms and chains become graphite, so any other fragments can jam the face, and delay that by over 100 K. Near or below the simulated amounts of CHC*, DFT's layers rebuild the face or react, so their saturation is unsure, and a real face may go on reacting."}, {"member": "CH3CH2I and then H2", "note": "None up to 923 K in RPBE. With shared crowding, 523 K. The cycles already deposit from 398 K in optB88-vdW (solid C), and only the favouring of that solid keeps this from counting. How much of it would form wasn't calculated. At 275 °C rev-vdW-DF2 favours solid C after Rh(C2H4)2(acac), by 1.03 eV an atom; and C after CH3CH2I, by 1.04 eV an atom. The model keeps such atoms on top, for another dose to remove, so a real film may be less pure, or that solid. The precursor's carbon has no sink in the model's main runs, so any that stays shuts the face, and limits the growth by assumption. A lack of deposition by the precursor alone, or a window's upper end, is therefore no sign that it's stable. In the other limit, if its carbon can also become graphite with no barrier, which may be too easy, the precursor alone first goes on depositing at 150 °C in rev-vdW-DF2. Only bare C atoms and chains become graphite, so any other fragments can jam the face, and delay that by over 100 K.", "rev-vdW-DF2": 398.0, "r²SCAN+rVV10": 448.0, "optB88-vdW": 448.0}, {"member": "CH3CH2OH", "note": "None up to 923 K in rev-vdW-DF2, r²SCAN+rVV10, optB88-vdW and RPBE. The cycles already deposit from 923 K in rev-vdW-DF2 (solid C), 748 K in r²SCAN+rVV10 (solid C) and 648 K in optB88-vdW (solid C), and only the favouring of that solid keeps this from counting. How much of it would form wasn't calculated. The precursor's carbon has no sink in the model's main runs, so any that stays shuts the face, and limits the growth by assumption. A lack of deposition by the precursor alone, or a window's upper end, is therefore no sign that it's stable. In the other limit, if its carbon can also become graphite with no barrier, which may be too easy, the precursor alone first goes on depositing at 150 °C in rev-vdW-DF2. Only bare C atoms and chains become graphite, so any other fragments can jam the face, and delay that by over 100 K. Near or below the simulated amounts of CHC*, DFT's layers rebuild the face or react, so their saturation is unsure, and a real face may go on reacting."}, {"member": "CH3OH", "note": "None up to 923 K in rev-vdW-DF2, r²SCAN+rVV10, optB88-vdW and RPBE. The cycles already deposit from 773 K in rev-vdW-DF2 (solid C), 673 K in r²SCAN+rVV10 (solid C) and 648 K in optB88-vdW (solid C), and only the favouring of that solid keeps this from counting. How much of it would form wasn't calculated. The precursor's carbon has no sink in the model's main runs, so any that stays shuts the face, and limits the growth by assumption. A lack of deposition by the precursor alone, or a window's upper end, is therefore no sign that it's stable. In the other limit, if its carbon can also become graphite with no barrier, which may be too easy, the precursor alone first goes on depositing at 150 °C in rev-vdW-DF2. Only bare C atoms and chains become graphite, so any other fragments can jam the face, and delay that by over 100 K. Near or below the simulated amounts of CHC*, DFT's layers rebuild the face or react, so their saturation is unsure, and a real face may go on reacting."}, {"member": "H2", "note": "None up to 923 K in RPBE. The cycles already deposit from 423 K in rev-vdW-DF2 (solid C) and 398 K in optB88-vdW (solid C), and only the favouring of that solid keeps this from counting. How much of it would form wasn't calculated. At 300 °C rev-vdW-DF2 favours solid C after Rh(C2H4)2(acac), by 1.05 eV an atom. The model keeps such atoms on top, for another dose to remove, so a real film may be less pure, or that solid. The precursor's carbon has no sink in the model's main runs, so any that stays shuts the face, and limits the growth by assumption. A lack of deposition by the precursor alone, or a window's upper end, is therefore no sign that it's stable. In the other limit, if its carbon can also become graphite with no barrier, which may be too easy, the precursor alone first goes on depositing at 150 °C in rev-vdW-DF2. Only bare C atoms and chains become graphite, so any other fragments can jam the face, and delay that by over 100 K.", "rev-vdW-DF2": 473.0, "r²SCAN+rVV10": 448.0, "optB88-vdW": 448.0}, {"member": "H2O", "note": "None up to 923 K in RPBE. With shared crowding, 823 K. The cycles already deposit from 473 K in rev-vdW-DF2 (solid C), 498 K in r²SCAN+rVV10 (solid C) and 473 K in optB88-vdW (solid C), and only the favouring of that solid keeps this from counting. How much of it would form wasn't calculated. At 350 °C rev-vdW-DF2 favours solid C after Rh(C2H4)2(acac), by 1.04 eV an atom. The model keeps such atoms on top, for another dose to remove, so a real film may be less pure, or that solid. The precursor's carbon has no sink in the model's main runs, so any that stays shuts the face, and limits the growth by assumption. A lack of deposition by the precursor alone, or a window's upper end, is therefore no sign that it's stable. In the other limit, if its carbon can also become graphite with no barrier, which may be too easy, the precursor alone first goes on depositing at 150 °C in rev-vdW-DF2. Only bare C atoms and chains become graphite, so any other fragments can jam the face, and delay that by over 100 K.", "rev-vdW-DF2": 548.0, "r²SCAN+rVV10": 598.0, "optB88-vdW": 548.0}, {"member": "H2O2", "note": "None up to 923 K in RPBE. With shared crowding, 723 K. The cycles already deposit from 398 K in rev-vdW-DF2 (solid C), 448 K in r²SCAN+rVV10 (solid C) and 398 K in optB88-vdW (solid C), and only the favouring of that solid keeps this from counting. How much of it would form wasn't calculated. At 300 °C rev-vdW-DF2 favours solid C after Rh(C2H4)2(acac), by 1.03 eV an atom; and RhO2 after H2O2, by 0.09 eV an atom. The model keeps such atoms on top, for another dose to remove, so a real film may be less pure, or that solid. The precursor's carbon has no sink in the model's main runs, so any that stays shuts the face, and limits the growth by assumption. A lack of deposition by the precursor alone, or a window's upper end, is therefore no sign that it's stable. In the other limit, if its carbon can also become graphite with no barrier, which may be too easy, the precursor alone first goes on depositing at 150 °C in rev-vdW-DF2. Only bare C atoms and chains become graphite, so any other fragments can jam the face, and delay that by over 100 K.", "rev-vdW-DF2": 473.0, "r²SCAN+rVV10": 523.0, "optB88-vdW": 448.0}, {"member": "HCHO", "note": "None up to 923 K in rev-vdW-DF2, r²SCAN+rVV10, optB88-vdW and RPBE. The cycles already deposit from 548 K in rev-vdW-DF2 (solid C), 523 K in r²SCAN+rVV10 (solid C) and 548 K in optB88-vdW (solid C), and only the favouring of that solid keeps this from counting. How much of it would form wasn't calculated. The precursor's carbon has no sink in the model's main runs, so any that stays shuts the face, and limits the growth by assumption. A lack of deposition by the precursor alone, or a window's upper end, is therefore no sign that it's stable. In the other limit, if its carbon can also become graphite with no barrier, which may be too easy, the precursor alone first goes on depositing at 150 °C in rev-vdW-DF2. Only bare C atoms and chains become graphite, so any other fragments can jam the face, and delay that by over 100 K."}, {"member": "HCOOH", "note": "None up to 923 K in RPBE. With shared crowding, 673 K. The cycles already deposit from 548 K in rev-vdW-DF2 (solid C), 548 K in r²SCAN+rVV10 (solid C) and 523 K in optB88-vdW (solid C), and only the favouring of that solid keeps this from counting. How much of it would form wasn't calculated. The precursor's carbon has no sink in the model's main runs, so any that stays shuts the face, and limits the growth by assumption. A lack of deposition by the precursor alone, or a window's upper end, is therefore no sign that it's stable. In the other limit, if its carbon can also become graphite with no barrier, which may be too easy, the precursor alone first goes on depositing at 150 °C in rev-vdW-DF2. Only bare C atoms and chains become graphite, so any other fragments can jam the face, and delay that by over 100 K.", "rev-vdW-DF2": 698.0, "r²SCAN+rVV10": 723.0, "optB88-vdW": 673.0}, {"member": "HI and then H2", "note": "None up to 923 K in RPBE. With shared crowding, 573 K. The cycles already deposit from 398 K in optB88-vdW (solid C), and only the favouring of that solid keeps this from counting. How much of it would form wasn't calculated. At 275 °C rev-vdW-DF2 favours solid C after Rh(C2H4)2(acac), by 1.03 eV an atom; and C after HI, by 0.81 eV an atom. The model keeps such atoms on top, for another dose to remove, so a real film may be less pure, or that solid. The precursor's carbon has no sink in the model's main runs, so any that stays shuts the face, and limits the growth by assumption. A lack of deposition by the precursor alone, or a window's upper end, is therefore no sign that it's stable. In the other limit, if its carbon can also become graphite with no barrier, which may be too easy, the precursor alone first goes on depositing at 150 °C in rev-vdW-DF2. Only bare C atoms and chains become graphite, so any other fragments can jam the face, and delay that by over 100 K.", "rev-vdW-DF2": 398.0, "r²SCAN+rVV10": 448.0, "optB88-vdW": 448.0}, {"member": "N2H4", "note": "None up to 923 K in RPBE. With shared crowding, 598 K. The cycles already deposit from 473 K in rev-vdW-DF2 (solid C), 523 K in r²SCAN+rVV10 (solid C) and 473 K in optB88-vdW (solid C), and only the favouring of that solid keeps this from counting. How much of it would form wasn't calculated. At 325 °C rev-vdW-DF2 favours solid C after Rh(C2H4)2(acac), by 1.04 eV an atom. The model keeps such atoms on top, for another dose to remove, so a real film may be less pure, or that solid. The precursor's carbon has no sink in the model's main runs, so any that stays shuts the face, and limits the growth by assumption. A lack of deposition by the precursor alone, or a window's upper end, is therefore no sign that it's stable. In the other limit, if its carbon can also become graphite with no barrier, which may be too easy, the precursor alone first goes on depositing at 150 °C in rev-vdW-DF2. Only bare C atoms and chains become graphite, so any other fragments can jam the face, and delay that by over 100 K.", "rev-vdW-DF2": 498.0, "r²SCAN+rVV10": 548.0, "optB88-vdW": 498.0}, {"member": "N2O", "note": "None up to 923 K in RPBE. With shared crowding, 723 K. The cycles already deposit from 423 K in rev-vdW-DF2 (solid C), 448 K in r²SCAN+rVV10 (solid C) and 423 K in optB88-vdW (solid C), and only the favouring of that solid keeps this from counting. How much of it would form wasn't calculated. At 350 °C rev-vdW-DF2 favours solid C after Rh(C2H4)2(acac), by 1.04 eV an atom; and RhO2 after N2O, by 0.07 eV an atom. The model keeps such atoms on top, for another dose to remove, so a real film may be less pure, or that solid. The precursor's carbon has no sink in the model's main runs, so any that stays shuts the face, and limits the growth by assumption. A lack of deposition by the precursor alone, or a window's upper end, is therefore no sign that it's stable. In the other limit, if its carbon can also become graphite with no barrier, which may be too easy, the precursor alone first goes on depositing at 150 °C in rev-vdW-DF2. Only bare C atoms and chains become graphite, so any other fragments can jam the face, and delay that by over 100 K.", "rev-vdW-DF2": 548.0, "r²SCAN+rVV10": 573.0, "optB88-vdW": 523.0}, {"member": "NH3", "note": "None up to 923 K in RPBE. With shared crowding, none. The cycles already deposit from 523 K in rev-vdW-DF2 (solid C), 548 K in r²SCAN+rVV10 (solid C) and 523 K in optB88-vdW (solid C), and only the favouring of that solid keeps this from counting. How much of it would form wasn't calculated. At 375 °C rev-vdW-DF2 favours solid C after Rh(C2H4)2(acac), by 1.04 eV an atom. The model keeps such atoms on top, for another dose to remove, so a real film may be less pure, or that solid. The precursor's carbon has no sink in the model's main runs, so any that stays shuts the face, and limits the growth by assumption. A lack of deposition by the precursor alone, or a window's upper end, is therefore no sign that it's stable. In the other limit, if its carbon can also become graphite with no barrier, which may be too easy, the precursor alone first goes on depositing at 150 °C in rev-vdW-DF2. Only bare C atoms and chains become graphite, so any other fragments can jam the face, and delay that by over 100 K. Near or below the simulated amounts of CHC*, DFT's layers rebuild the face or react, so their saturation is unsure, and a real face may go on reacting.", "rev-vdW-DF2": 598.0, "r²SCAN+rVV10": 623.0, "optB88-vdW": 598.0}, {"member": "NH3 and then H2", "note": "None up to 923 K in RPBE. With shared crowding, 473 K. The cycles already deposit from 398 K in optB88-vdW (solid C), and only the favouring of that solid keeps this from counting. How much of it would form wasn't calculated. At 275 °C rev-vdW-DF2 favours solid C after Rh(C2H4)2(acac), by 1.03 eV an atom; and C after NH3, by 0.94 eV an atom. The model keeps such atoms on top, for another dose to remove, so a real film may be less pure, or that solid. The precursor's carbon has no sink in the model's main runs, so any that stays shuts the face, and limits the growth by assumption. A lack of deposition by the precursor alone, or a window's upper end, is therefore no sign that it's stable. In the other limit, if its carbon can also become graphite with no barrier, which may be too easy, the precursor alone first goes on depositing at 150 °C in rev-vdW-DF2. Only bare C atoms and chains become graphite, so any other fragments can jam the face, and delay that by over 100 K.", "rev-vdW-DF2": 398.0, "r²SCAN+rVV10": 448.0, "optB88-vdW": 448.0}, {"member": "O2", "note": "None up to 923 K in RPBE. With shared crowding, 723 K. The cycles already deposit from 348 K in rev-vdW-DF2 (solid C), 398 K in r²SCAN+rVV10 (solid C) and 348 K in optB88-vdW (solid C), and only the favouring of that solid keeps this from counting. How much of it would form wasn't calculated. At 275 °C rev-vdW-DF2 favours solid C after Rh(C2H4)2(acac), by 1.02 eV an atom; and RhO2 after O2, by 0.39 eV an atom. The model keeps such atoms on top, for another dose to remove, so a real film may be less pure, or that solid. Its outcome depends on steps whose tops weren't found. The precursor's carbon has no sink in the model's main runs, so any that stays shuts the face, and limits the growth by assumption. A lack of deposition by the precursor alone, or a window's upper end, is therefore no sign that it's stable. In the other limit, if its carbon can also become graphite with no barrier, which may be too easy, the precursor alone first goes on depositing at 150 °C in rev-vdW-DF2. Only bare C atoms and chains become graphite, so any other fragments can jam the face, and delay that by over 100 K. RhO2 leaves as fast as its vapour pressure in the model allows at 350 to 400 °C in RPBE. That rate is an upper bound, and the pressure can be several powers of ten off, so any etching, onset or end of growth there is unsure. Up to 400 °C the film is etched as RhO2 in only some functionals (375 to 400 °C in RPBE), so that may be their error. At 375 °C that gas's vapour pressure is about 1e-17 Pa in rev-vdW-DF2, 1e-23 Pa in r²SCAN+rVV10, 1e-18 Pa in optB88-vdW and 1e-5 Pa in RPBE.", "rev-vdW-DF2": 398.0, "r²SCAN+rVV10": 498.0, "optB88-vdW": 398.0}, {"member": "O2 and then CH3OH", "note": "None up to 923 K in RPBE. With shared crowding, 698 K. The cycles already deposit from 348 K in rev-vdW-DF2 (solid C), 373 K in r²SCAN+rVV10 (solid C) and 348 K in optB88-vdW (solid C), and only the favouring of that solid keeps this from counting. How much of it would form wasn't calculated. At 250 °C rev-vdW-DF2 favours solid C after Rh(C2H4)2(acac), by 1.01 eV an atom; and RhO2 after O2, by 0.38 eV an atom; and C after CH3OH, by 0.21 eV an atom. The model keeps such atoms on top, for another dose to remove, so a real film may be less pure, or that solid. Its outcome depends on steps whose tops weren't found. The precursor's carbon has no sink in the model's main runs, so any that stays shuts the face, and limits the growth by assumption. A lack of deposition by the precursor alone, or a window's upper end, is therefore no sign that it's stable. In the other limit, if its carbon can also become graphite with no barrier, which may be too easy, the precursor alone first goes on depositing at 150 °C in rev-vdW-DF2. Only bare C atoms and chains become graphite, so any other fragments can jam the face, and delay that by over 100 K. RhO2 leaves as fast as its vapour pressure in the model allows at 350 to 400 °C in RPBE. That rate is an upper bound, and the pressure can be several powers of ten off, so any etching, onset or end of growth there is unsure. Up to 400 °C the film is etched as RhO2 in only some functionals (375 to 400 °C in RPBE), so that may be their error. At 375 °C that gas's vapour pressure is about 1e-17 Pa in rev-vdW-DF2, 1e-23 Pa in r²SCAN+rVV10, 1e-18 Pa in optB88-vdW and 1e-5 Pa in RPBE.", "rev-vdW-DF2": 373.0, "r²SCAN+rVV10": 498.0, "optB88-vdW": 373.0}, {"member": "O2 and then H2", "note": "None up to 923 K in RPBE. With shared crowding, 448 K. The cycles already deposit from 348 K in rev-vdW-DF2 (solid C), and only the favouring of that solid keeps this from counting. How much of it would form wasn't calculated. At 250 °C rev-vdW-DF2 favours solid C after Rh(C2H4)2(acac), by 1.03 eV an atom; and RhO2 after O2, by 0.38 eV an atom. The model keeps such atoms on top, for another dose to remove, so a real film may be less pure, or that solid. The precursor's carbon has no sink in the model's main runs, so any that stays shuts the face, and limits the growth by assumption. A lack of deposition by the precursor alone, or a window's upper end, is therefore no sign that it's stable. In the other limit, if its carbon can also become graphite with no barrier, which may be too easy, the precursor alone first goes on depositing at 150 °C in rev-vdW-DF2. Only bare C atoms and chains become graphite, so any other fragments can jam the face, and delay that by over 100 K. RhO2 leaves as fast as its vapour pressure in the model allows at 350 to 400 °C in RPBE. That rate is an upper bound, and the pressure can be several powers of ten off, so any etching, onset or end of growth there is unsure. Up to 400 °C the film is etched as RhO2 in only some functionals (375 to 400 °C in RPBE), so that may be their error. At 375 °C that gas's vapour pressure is about 1e-17 Pa in rev-vdW-DF2, 1e-23 Pa in r²SCAN+rVV10, 1e-18 Pa in optB88-vdW and 1e-5 Pa in RPBE.", "rev-vdW-DF2": 373.0, "r²SCAN+rVV10": 373.0, "optB88-vdW": 348.0}, {"member": "O2 and then NH3", "note": "None up to 923 K in RPBE. With shared crowding, 673 K. The cycles already deposit from 348 K in rev-vdW-DF2 (solid C), 373 K in r²SCAN+rVV10 (solid C) and 348 K in optB88-vdW (solid C), and only the favouring of that solid keeps this from counting. How much of it would form wasn't calculated. At 275 °C rev-vdW-DF2 favours solid C after Rh(C2H4)2(acac), by 1.02 eV an atom; and RhO2 after O2, by 0.39 eV an atom; and RhO2 after NH3, by 0.39 eV an atom. The model keeps such atoms on top, for another dose to remove, so a real film may be less pure, or that solid. Its outcome depends on steps whose tops weren't found. The precursor's carbon has no sink in the model's main runs, so any that stays shuts the face, and limits the growth by assumption. A lack of deposition by the precursor alone, or a window's upper end, is therefore no sign that it's stable. In the other limit, if its carbon can also become graphite with no barrier, which may be too easy, the precursor alone first goes on depositing at 150 °C in rev-vdW-DF2. Only bare C atoms and chains become graphite, so any other fragments can jam the face, and delay that by over 100 K. RhO2 leaves as fast as its vapour pressure in the model allows at 350 to 400 °C in RPBE. That rate is an upper bound, and the pressure can be several powers of ten off, so any etching, onset or end of growth there is unsure. Up to 400 °C the film is etched as RhO2 in only some functionals (375 to 400 °C in RPBE), so that may be their error. At 375 °C that gas's vapour pressure is about 1e-17 Pa in rev-vdW-DF2, 1e-23 Pa in r²SCAN+rVV10, 1e-18 Pa in optB88-vdW and 1e-5 Pa in RPBE.", "rev-vdW-DF2": 398.0, "r²SCAN+rVV10": 473.0, "optB88-vdW": 398.0}, {"member": "O3", "note": "None up to 923 K in RPBE. With shared crowding, 573 K. The cycles already deposit from 323 K in rev-vdW-DF2 (solid RhO2), 373 K in r²SCAN+rVV10 (solid RhO2) and 348 K in optB88-vdW (solid RhO2), and only the favouring of that solid keeps this from counting. How much of it would form wasn't calculated. At 275 °C rev-vdW-DF2 favours solid C after Rh(C2H4)2(acac), by 1.02 eV an atom; and RhO2 after O3, by 1.21 eV an atom. The model keeps such atoms on top, for another dose to remove, so a real film may be less pure, or that solid. Its outcome depends on steps whose tops weren't found. The precursor's carbon has no sink in the model's main runs, so any that stays shuts the face, and limits the growth by assumption. A lack of deposition by the precursor alone, or a window's upper end, is therefore no sign that it's stable. In the other limit, if its carbon can also become graphite with no barrier, which may be too easy, the precursor alone first goes on depositing at 150 °C in rev-vdW-DF2. Only bare C atoms and chains become graphite, so any other fragments can jam the face, and delay that by over 100 K. RhO2 leaves as fast as its vapour pressure in the model allows at 350 °C in RPBE. That rate is an upper bound, and the pressure can be several powers of ten off, so any etching, onset or end of growth there is unsure. ", "rev-vdW-DF2": 398.0, "r²SCAN+rVV10": 423.0, "optB88-vdW": 423.0}, {"member": "O3 and then H2", "note": "None up to 923 K in RPBE. Perhaps lower in rev-vdW-DF2. With shared crowding, 548 K. At 225 °C rev-vdW-DF2 favours solid C after Rh(C2H4)2(acac), by 1.02 eV an atom; and RhO2 after O3, by 1.27 eV an atom. The model keeps such atoms on top, for another dose to remove, so a real film may be less pure, or that solid. Its outcome depends on steps whose tops weren't found. The precursor's carbon has no sink in the model's main runs, so any that stays shuts the face, and limits the growth by assumption. A lack of deposition by the precursor alone, or a window's upper end, is therefore no sign that it's stable. In the other limit, if its carbon can also become graphite with no barrier, which may be too easy, the precursor alone first goes on depositing at 150 °C in rev-vdW-DF2. Only bare C atoms and chains become graphite, so any other fragments can jam the face, and delay that by over 100 K. At 75 °C in optB88-vdW, where no growth is given, Rh starts to deposit within 200 more cycles, though perhaps not as the pure film. A functional was run so long at one temperature at most, so growth may start late at others too. At 75 °C in r²SCAN+rVV10 the cycles don't settle, but swing, and their mean is given. Such swings need the model's uniform layer, and may not be real.", "rev-vdW-DF2": 323.0, "r²SCAN+rVV10": 348.0, "optB88-vdW": 373.0}, {"member": "Si2H6", "note": "None up to 923 K in rev-vdW-DF2, r²SCAN+rVV10, optB88-vdW and RPBE. The precursor's carbon has no sink in the model's main runs, so any that stays shuts the face, and limits the growth by assumption. A lack of deposition by the precursor alone, or a window's upper end, is therefore no sign that it's stable. In the other limit, if its carbon can also become graphite with no barrier, which may be too easy, the precursor alone first goes on depositing at 150 °C in rev-vdW-DF2. Only bare C atoms and chains become graphite, so any other fragments can jam the face, and delay that by over 100 K. Near or below the simulated amounts of CHC*, DFT's layers rebuild the face or react, so their saturation is unsure, and a real face may go on reacting."}, {"member": "SiH4", "note": "None up to 923 K in rev-vdW-DF2, r²SCAN+rVV10, optB88-vdW and RPBE. The precursor's carbon has no sink in the model's main runs, so any that stays shuts the face, and limits the growth by assumption. A lack of deposition by the precursor alone, or a window's upper end, is therefore no sign that it's stable. In the other limit, if its carbon can also become graphite with no barrier, which may be too easy, the precursor alone first goes on depositing at 150 °C in rev-vdW-DF2. Only bare C atoms and chains become graphite, so any other fragments can jam the face, and delay that by over 100 K. Near or below the simulated amounts of CHC*, DFT's layers rebuild the face or react, so their saturation is unsure, and a real face may go on reacting."}, {"member": "Zn(C2H5)2", "note": "None up to 923 K in rev-vdW-DF2, r²SCAN+rVV10, optB88-vdW and RPBE. The cycles already deposit from 598 K in optB88-vdW (solid C), and only the favouring of that solid keeps this from counting. How much of it would form wasn't calculated. The precursor's carbon has no sink in the model's main runs, so any that stays shuts the face, and limits the growth by assumption. A lack of deposition by the precursor alone, or a window's upper end, is therefore no sign that it's stable. In the other limit, if its carbon can also become graphite with no barrier, which may be too easy, the precursor alone first goes on depositing at 150 °C in rev-vdW-DF2. Only bare C atoms and chains become graphite, so any other fragments can jam the face, and delay that by over 100 K. Zn leaves as fast as its vapour pressure in the model allows at 200 to 650 °C in r²SCAN+rVV10. That rate is an upper bound, and the pressure can be several powers of ten off, so any etching, onset or end of growth there is unsure. Near or below the simulated amounts of CHC*, DFT's layers rebuild the face or react, so their saturation is unsure, and a real face may go on reacting."}, {"member": "chd", "note": "None up to 923 K in rev-vdW-DF2, optB88-vdW and RPBE. The cycles already deposit from 398 K in rev-vdW-DF2 (solid C), 423 K in r²SCAN+rVV10 (solid C) and 398 K in optB88-vdW (solid C), and only the favouring of that solid keeps this from counting. How much of it would form wasn't calculated. The precursor's carbon has no sink in the model's main runs, so any that stays shuts the face, and limits the growth by assumption. A lack of deposition by the precursor alone, or a window's upper end, is therefore no sign that it's stable. In the other limit, if its carbon can also become graphite with no barrier, which may be too easy, the precursor alone first goes on depositing at 150 °C in rev-vdW-DF2. Only bare C atoms and chains become graphite, so any other fragments can jam the face, and delay that by over 100 K.", "r²SCAN+rVV10": 498.0}], "agreement": {"margin": 25.0, "all methods": {"on_each_member's_sign": {"agree": 16, "disagree": 0}, "on_each_pair's_order": {"agree": 69, "disagree": 9, "too_close_to_tell": 42}}, "rev-vdW-DF2 against r²SCAN+rVV10": {"on_each_member's_sign": {"agree": 16, "disagree": 0}, "on_each_pair's_order": {"agree": 76, "disagree": 2, "too_close_to_tell": 42}, "mean_difference": -43.8, "mean_absolute_difference_as_percent_of_the_mean_size": 9.4, "mean_absolute_difference_in_changes_between_members_as_percent_of_their_mean_size": 35.7}, "optB88-vdW against r²SCAN+rVV10": {"on_each_member's_sign": {"agree": 16, "disagree": 0}, "on_each_pair's_order": {"agree": 76, "disagree": 9, "too_close_to_tell": 35}, "mean_difference": -37.5, "mean_absolute_difference_as_percent_of_the_mean_size": 8.1, "mean_absolute_difference_in_changes_between_members_as_percent_of_their_mean_size": 43.6}}}, {"quantity": "the width of the film's window of self-limited growth up to 400 °C, in K (25 for each temperature in it)", "methods_and_checks": ["Our own mean-field simulations of thermal ALD on one face of the film, every 25 °C from 50 to 650 °C, with rate constants from plane-wave DFT: rev-vdW-DF2's structures and vibrations, and each functional's single points. Doses are 10 Pa of the precursor for 2 s and 100 Pa of each co-reactant for 10 s. optB88-vdW is close kin to rev-vdW-DF2, and RPBE has no dispersion, which can give a molecule a false barrier to landing. The model has only the film's own surface and buries free carbon only where a quantity says so, so it can miss the decomposition that ends a real window. It assumes that by-products never return, so that an uphill cycle can run, that a dose of Si or B limits itself, and that just one layer of a compound film can react in a cycle, and mixes freely. It also assumes that H and a co-reactant's own species don't crowd the precursor's, though in DFT's layers they do. Many windows rest on that, so a note gives rev-vdW-DF2's value with shared crowding where it differs. Each cycle has its own list of steps, whose choice can change a carbon-bearing precursor's growth hundreds of times, and decide whether there is any. A full layer can jam, since a step's products need their whole size in it, which can give a false lack of growth. Growth can be very sensitive to those sizes: making one residue 7% smaller cut one cycle's a hundredfold, and giving fragments that differ only in H their own sizes, in place of one, moved some onsets by over 200 K, in several functionals alike. Growth counts as the film's where it's near its composition, the precursor doesn't go on depositing with its residues, and no one foreign solid stays favoured, with over one atom a nm² of its foreign elements on the face, through all the doses (in unlimited growth, the precursor's) of the last cycle, or of most of the last ones where they swing. One usually is after some dose, so a real film may be impure. Growth doesn't count as self-limited where a longer dose of the precursor, or of a co-reactant with Al or Zn, was found to raise the deposit steeply, to several layers. All four functionals put every checked deposition from a halide, a carbonyl or RuO4 too far uphill, by about half of its enthalpy's mean size, so a lack of growth, or etching, may be false even where they agree. This model missed our pass mark against published processes (70% of each outcome right, and temperatures within 50 K, better than guessing their median and 75% in order). So did an earlier version, whose cases guided its changes. It ran at its own doses, on flat faces, and is fitted to no case, but wasn't built blind to any. Growth counted, self-limited or not, at any temperature that the paper tried, unless one foreign solid stayed favoured. The figures are rev-vdW-DF2's. Its new cases are too few for a pass. Of 6 processes that grew the metal, it grew it in 3, but all of those are just old cases with one more dose. In 6 that grew an oxide or a nitride, it grew no metal, but nothing else either. For 7 precursors, its temperatures of decomposition were a mean 219 K from the published ones (42% of the absolute temperature; +162 K with its sign), or 120 K (23%; +40 K) if their carbon can become graphite, against 85 K for guessing their median. Many of the published ones are only upper bounds, and one is disputed. On the old cases, which are no test of the changes, it grew the metal in 19 of the 24 that did (RPBE in 4, and rev-vdW-DF2 in 2 if every adsorbate crowds every other), and wrongly in 3 of the 11 that didn't. It was off by 78 K (16%; +58 K) in 18 lowest reported temperatures of growth, against 47 K for guessing, and by 267 K (50%; +255 K) in 8 of decomposition, or 126 K (24%; +37 K) with graphite, against 86 K. Temperatures outside 50 to 650 °C count as those ends, and without graphite 9 of the 15 precursors didn't decompose below 650 °C. Most of the processes that grew the metal burn the ligands of Ru, Rh or Ir, and none confirms the model's growth from a chloride, or of a silicide or an aluminide. The model also missed our pass mark on published processes for Co, Cu, Ni, Pt, W and four nitrides, with no silicide or aluminide among them. They were listed beforehand, but the model was then changed after runs on closely related cycles, and a few weren't calculated. In rev-vdW-DF2 it grew the metal in 13 of 15 that did (7 if every adsorbate crowds every other, and 4 in RPBE), though two of those were only a Cu precursor's own decomposition. The count stayed at 13 until more of nitrogen's steps were added, which made it 14, but that came after these results had been seen, so the gain is no test. It grew the metal in just 2 of 12 more that had been set aside as poorer tests. It grew a conducting nitride in 2 of 10 that did, and only from 450 °C. Of 28 that gave an oxide, another nitride or nothing, it wrongly grew the conductor in 11 (4 with that crowding), and nothing in 14. With O₂ or O₃ as the only co-reactant, all 12 processes of Co, Cu, Ni and W really gave oxides, but it gave the metal in 7. It was off by a mean 122 K (23% of the absolute temperature; +89 K with its sign) in 11 lowest reported temperatures of growth, most of all on the nitrides, against 79 K for guessing their median. In 11 temperatures of decomposition, many only bounds and none on Cu or Ni, it was off by 264 K (51%; +264 K), or 135 K (26%; +84 K) with graphite, against 66 K. Those figures count as 650 °C the 2 that didn't grow below that, and the 7 that didn't decompose (1 with graphite)."], "members": [{"member": "(CH3)2NNH2", "note": "With shared crowding, 100 K. The precursor's carbon has no sink in the model's main runs, so any that stays shuts the face, and limits the growth by assumption. A lack of deposition by the precursor alone, or a window's upper end, is therefore no sign that it's stable. In the other limit, if its carbon can also become graphite with no barrier, which may be too easy, the precursor alone first goes on depositing at 150 °C in rev-vdW-DF2. Only bare C atoms and chains become graphite, so any other fragments can jam the face, and delay that by over 100 K.", "rev-vdW-DF2": 0.0, "r²SCAN+rVV10": 0.0, "optB88-vdW": 0.0, "RPBE": 0.0}, {"member": "(CH3)3CNH2", "note": "The precursor's carbon has no sink in the model's main runs, so any that stays shuts the face, and limits the growth by assumption. A lack of deposition by the precursor alone, or a window's upper end, is therefore no sign that it's stable. In the other limit, if its carbon can also become graphite with no barrier, which may be too easy, the precursor alone first goes on depositing at 150 °C in rev-vdW-DF2. Only bare C atoms and chains become graphite, so any other fragments can jam the face, and delay that by over 100 K.", "rev-vdW-DF2": 0.0, "r²SCAN+rVV10": 0.0, "optB88-vdW": 0.0, "RPBE": 0.0}, {"member": "Al(CH3)3", "note": "The precursor's carbon has no sink in the model's main runs, so any that stays shuts the face, and limits the growth by assumption. A lack of deposition by the precursor alone, or a window's upper end, is therefore no sign that it's stable. In the other limit, if its carbon can also become graphite with no barrier, which may be too easy, the precursor alone first goes on depositing at 150 °C in rev-vdW-DF2. Only bare C atoms and chains become graphite, so any other fragments can jam the face, and delay that by over 100 K. Near or below the simulated amounts of CHC*, DFT's layers rebuild the face or react, so their saturation is unsure, and a real face may go on reacting.", "rev-vdW-DF2": 0.0, "r²SCAN+rVV10": 0.0, "optB88-vdW": 0.0, "RPBE": 0.0}, {"member": "AlH3(N(CH3)3)", "note": "The precursor's carbon has no sink in the model's main runs, so any that stays shuts the face, and limits the growth by assumption. A lack of deposition by the precursor alone, or a window's upper end, is therefore no sign that it's stable. In the other limit, if its carbon can also become graphite with no barrier, which may be too easy, the precursor alone first goes on depositing at 150 °C in rev-vdW-DF2. Only bare C atoms and chains become graphite, so any other fragments can jam the face, and delay that by over 100 K.", "rev-vdW-DF2": 0.0, "r²SCAN+rVV10": 0.0, "optB88-vdW": 0.0, "RPBE": 0.0}, {"member": "B2H6", "note": "The precursor's carbon has no sink in the model's main runs, so any that stays shuts the face, and limits the growth by assumption. A lack of deposition by the precursor alone, or a window's upper end, is therefore no sign that it's stable. In the other limit, if its carbon can also become graphite with no barrier, which may be too easy, the precursor alone first goes on depositing at 150 °C in rev-vdW-DF2. Only bare C atoms and chains become graphite, so any other fragments can jam the face, and delay that by over 100 K. Near or below the simulated amounts of B* and CHC*, DFT's layers rebuild the face or react, so their saturation is unsure, and a real face may go on reacting.", "rev-vdW-DF2": 0.0, "r²SCAN+rVV10": 0.0, "optB88-vdW": 0.0, "RPBE": 0.0}, {"member": "CH3CH(CH3)OH", "note": "The precursor's carbon has no sink in the model's main runs, so any that stays shuts the face, and limits the growth by assumption. A lack of deposition by the precursor alone, or a window's upper end, is therefore no sign that it's stable. In the other limit, if its carbon can also become graphite with no barrier, which may be too easy, the precursor alone first goes on depositing at 150 °C in rev-vdW-DF2. Only bare C atoms and chains become graphite, so any other fragments can jam the face, and delay that by over 100 K. Near or below the simulated amounts of CHC*, DFT's layers rebuild the face or react, so their saturation is unsure, and a real face may go on reacting.", "rev-vdW-DF2": 0.0, "r²SCAN+rVV10": 0.0, "optB88-vdW": 0.0, "RPBE": 0.0}, {"member": "CH3CH2I and then H2", "note": "With shared crowding, 175 K. The precursor's own deposition leaves 25 K of rev-vdW-DF2's window if its carbon can also become graphite with no barrier. At 275 °C rev-vdW-DF2 favours solid C after Rh(C2H4)2(acac), by 1.03 eV an atom; and C after CH3CH2I, by 1.04 eV an atom. The model keeps such atoms on top, for another dose to remove, so a real film may be less pure, or that solid. The precursor's carbon has no sink in the model's main runs, so any that stays shuts the face, and limits the growth by assumption. A lack of deposition by the precursor alone, or a window's upper end, is therefore no sign that it's stable. In the other limit, if its carbon can also become graphite with no barrier, which may be too easy, the precursor alone first goes on depositing at 150 °C in rev-vdW-DF2. Only bare C atoms and chains become graphite, so any other fragments can jam the face, and delay that by over 100 K.", "rev-vdW-DF2": 275.0, "r²SCAN+rVV10": 250.0, "optB88-vdW": 250.0, "RPBE": 0.0}, {"member": "CH3CH2OH", "note": "The precursor's carbon has no sink in the model's main runs, so any that stays shuts the face, and limits the growth by assumption. A lack of deposition by the precursor alone, or a window's upper end, is therefore no sign that it's stable. In the other limit, if its carbon can also become graphite with no barrier, which may be too easy, the precursor alone first goes on depositing at 150 °C in rev-vdW-DF2. Only bare C atoms and chains become graphite, so any other fragments can jam the face, and delay that by over 100 K. Near or below the simulated amounts of CHC*, DFT's layers rebuild the face or react, so their saturation is unsure, and a real face may go on reacting.", "rev-vdW-DF2": 0.0, "r²SCAN+rVV10": 0.0, "optB88-vdW": 0.0, "RPBE": 0.0}, {"member": "CH3OH", "note": "The precursor's carbon has no sink in the model's main runs, so any that stays shuts the face, and limits the growth by assumption. A lack of deposition by the precursor alone, or a window's upper end, is therefore no sign that it's stable. In the other limit, if its carbon can also become graphite with no barrier, which may be too easy, the precursor alone first goes on depositing at 150 °C in rev-vdW-DF2. Only bare C atoms and chains become graphite, so any other fragments can jam the face, and delay that by over 100 K. Near or below the simulated amounts of CHC*, DFT's layers rebuild the face or react, so their saturation is unsure, and a real face may go on reacting.", "rev-vdW-DF2": 0.0, "r²SCAN+rVV10": 0.0, "optB88-vdW": 0.0, "RPBE": 0.0}, {"member": "H2", "note": "The precursor's own deposition leaves 0 K of rev-vdW-DF2's window if its carbon can also become graphite with no barrier. At 300 °C rev-vdW-DF2 favours solid C after Rh(C2H4)2(acac), by 1.05 eV an atom. The model keeps such atoms on top, for another dose to remove, so a real film may be less pure, or that solid. The precursor's carbon has no sink in the model's main runs, so any that stays shuts the face, and limits the growth by assumption. A lack of deposition by the precursor alone, or a window's upper end, is therefore no sign that it's stable. In the other limit, if its carbon can also become graphite with no barrier, which may be too easy, the precursor alone first goes on depositing at 150 °C in rev-vdW-DF2. Only bare C atoms and chains become graphite, so any other fragments can jam the face, and delay that by over 100 K.", "rev-vdW-DF2": 225.0, "r²SCAN+rVV10": 250.0, "optB88-vdW": 250.0, "RPBE": 0.0}, {"member": "H2O", "note": "With shared crowding, 0 K. The precursor's own deposition leaves 0 K of rev-vdW-DF2's window if its carbon can also become graphite with no barrier. At 350 °C rev-vdW-DF2 favours solid C after Rh(C2H4)2(acac), by 1.04 eV an atom. The model keeps such atoms on top, for another dose to remove, so a real film may be less pure, or that solid. The precursor's carbon has no sink in the model's main runs, so any that stays shuts the face, and limits the growth by assumption. A lack of deposition by the precursor alone, or a window's upper end, is therefore no sign that it's stable. In the other limit, if its carbon can also become graphite with no barrier, which may be too easy, the precursor alone first goes on depositing at 150 °C in rev-vdW-DF2. Only bare C atoms and chains become graphite, so any other fragments can jam the face, and delay that by over 100 K.", "rev-vdW-DF2": 150.0, "r²SCAN+rVV10": 100.0, "optB88-vdW": 150.0, "RPBE": 0.0}, {"member": "H2O2", "note": "With shared crowding, 0 K. The precursor's own deposition leaves 0 K of rev-vdW-DF2's window if its carbon can also become graphite with no barrier. At 300 °C rev-vdW-DF2 favours solid C after Rh(C2H4)2(acac), by 1.03 eV an atom; and RhO2 after H2O2, by 0.09 eV an atom. The model keeps such atoms on top, for another dose to remove, so a real film may be less pure, or that solid. The precursor's carbon has no sink in the model's main runs, so any that stays shuts the face, and limits the growth by assumption. A lack of deposition by the precursor alone, or a window's upper end, is therefore no sign that it's stable. In the other limit, if its carbon can also become graphite with no barrier, which may be too easy, the precursor alone first goes on depositing at 150 °C in rev-vdW-DF2. Only bare C atoms and chains become graphite, so any other fragments can jam the face, and delay that by over 100 K.", "rev-vdW-DF2": 225.0, "r²SCAN+rVV10": 175.0, "optB88-vdW": 250.0, "RPBE": 0.0}, {"member": "HCHO", "note": "The precursor's carbon has no sink in the model's main runs, so any that stays shuts the face, and limits the growth by assumption. A lack of deposition by the precursor alone, or a window's upper end, is therefore no sign that it's stable. In the other limit, if its carbon can also become graphite with no barrier, which may be too easy, the precursor alone first goes on depositing at 150 °C in rev-vdW-DF2. Only bare C atoms and chains become graphite, so any other fragments can jam the face, and delay that by over 100 K.", "rev-vdW-DF2": 0.0, "r²SCAN+rVV10": 0.0, "optB88-vdW": 0.0, "RPBE": 0.0}, {"member": "HCOOH", "note": "With shared crowding, 25 K. The precursor's carbon has no sink in the model's main runs, so any that stays shuts the face, and limits the growth by assumption. A lack of deposition by the precursor alone, or a window's upper end, is therefore no sign that it's stable. In the other limit, if its carbon can also become graphite with no barrier, which may be too easy, the precursor alone first goes on depositing at 150 °C in rev-vdW-DF2. Only bare C atoms and chains become graphite, so any other fragments can jam the face, and delay that by over 100 K.", "rev-vdW-DF2": 0.0, "r²SCAN+rVV10": 0.0, "optB88-vdW": 25.0, "RPBE": 0.0}, {"member": "HI and then H2", "note": "With shared crowding, 125 K. The precursor's own deposition leaves 25 K of rev-vdW-DF2's window if its carbon can also become graphite with no barrier. At 275 °C rev-vdW-DF2 favours solid C after Rh(C2H4)2(acac), by 1.03 eV an atom; and C after HI, by 0.81 eV an atom. The model keeps such atoms on top, for another dose to remove, so a real film may be less pure, or that solid. The precursor's carbon has no sink in the model's main runs, so any that stays shuts the face, and limits the growth by assumption. A lack of deposition by the precursor alone, or a window's upper end, is therefore no sign that it's stable. In the other limit, if its carbon can also become graphite with no barrier, which may be too easy, the precursor alone first goes on depositing at 150 °C in rev-vdW-DF2. Only bare C atoms and chains become graphite, so any other fragments can jam the face, and delay that by over 100 K.", "rev-vdW-DF2": 275.0, "r²SCAN+rVV10": 250.0, "optB88-vdW": 250.0, "RPBE": 0.0}, {"member": "N2H4", "note": "With shared crowding, 100 K. The precursor's own deposition leaves 0 K of rev-vdW-DF2's window if its carbon can also become graphite with no barrier. At 325 °C rev-vdW-DF2 favours solid C after Rh(C2H4)2(acac), by 1.04 eV an atom. The model keeps such atoms on top, for another dose to remove, so a real film may be less pure, or that solid. The precursor's carbon has no sink in the model's main runs, so any that stays shuts the face, and limits the growth by assumption. A lack of deposition by the precursor alone, or a window's upper end, is therefore no sign that it's stable. In the other limit, if its carbon can also become graphite with no barrier, which may be too easy, the precursor alone first goes on depositing at 150 °C in rev-vdW-DF2. Only bare C atoms and chains become graphite, so any other fragments can jam the face, and delay that by over 100 K.", "rev-vdW-DF2": 200.0, "r²SCAN+rVV10": 150.0, "optB88-vdW": 200.0, "RPBE": 0.0}, {"member": "N2O", "note": "With shared crowding, 0 K. The precursor's own deposition leaves 0 K of rev-vdW-DF2's window if its carbon can also become graphite with no barrier. At 350 °C rev-vdW-DF2 favours solid C after Rh(C2H4)2(acac), by 1.04 eV an atom; and RhO2 after N2O, by 0.07 eV an atom. The model keeps such atoms on top, for another dose to remove, so a real film may be less pure, or that solid. The precursor's carbon has no sink in the model's main runs, so any that stays shuts the face, and limits the growth by assumption. A lack of deposition by the precursor alone, or a window's upper end, is therefore no sign that it's stable. In the other limit, if its carbon can also become graphite with no barrier, which may be too easy, the precursor alone first goes on depositing at 150 °C in rev-vdW-DF2. Only bare C atoms and chains become graphite, so any other fragments can jam the face, and delay that by over 100 K.", "rev-vdW-DF2": 150.0, "r²SCAN+rVV10": 125.0, "optB88-vdW": 175.0, "RPBE": 0.0}, {"member": "NH3", "note": "With shared crowding, 0 K. The precursor's own deposition leaves 0 K of rev-vdW-DF2's window if its carbon can also become graphite with no barrier. At 375 °C rev-vdW-DF2 favours solid C after Rh(C2H4)2(acac), by 1.04 eV an atom. The model keeps such atoms on top, for another dose to remove, so a real film may be less pure, or that solid. The precursor's carbon has no sink in the model's main runs, so any that stays shuts the face, and limits the growth by assumption. A lack of deposition by the precursor alone, or a window's upper end, is therefore no sign that it's stable. In the other limit, if its carbon can also become graphite with no barrier, which may be too easy, the precursor alone first goes on depositing at 150 °C in rev-vdW-DF2. Only bare C atoms and chains become graphite, so any other fragments can jam the face, and delay that by over 100 K. Near or below the simulated amounts of CHC*, DFT's layers rebuild the face or react, so their saturation is unsure, and a real face may go on reacting.", "rev-vdW-DF2": 100.0, "r²SCAN+rVV10": 75.0, "optB88-vdW": 100.0, "RPBE": 0.0}, {"member": "NH3 and then H2", "note": "With shared crowding, 225 K. The precursor's own deposition leaves 25 K of rev-vdW-DF2's window if its carbon can also become graphite with no barrier. At 275 °C rev-vdW-DF2 favours solid C after Rh(C2H4)2(acac), by 1.03 eV an atom; and C after NH3, by 0.94 eV an atom. The model keeps such atoms on top, for another dose to remove, so a real film may be less pure, or that solid. The precursor's carbon has no sink in the model's main runs, so any that stays shuts the face, and limits the growth by assumption. A lack of deposition by the precursor alone, or a window's upper end, is therefore no sign that it's stable. In the other limit, if its carbon can also become graphite with no barrier, which may be too easy, the precursor alone first goes on depositing at 150 °C in rev-vdW-DF2. Only bare C atoms and chains become graphite, so any other fragments can jam the face, and delay that by over 100 K.", "rev-vdW-DF2": 275.0, "r²SCAN+rVV10": 250.0, "optB88-vdW": 250.0, "RPBE": 0.0}, {"member": "O2", "note": "With shared crowding, 0 K. The precursor's own deposition leaves 50 K of rev-vdW-DF2's window if its carbon can also become graphite with no barrier. At 275 °C rev-vdW-DF2 favours solid C after Rh(C2H4)2(acac), by 1.02 eV an atom; and RhO2 after O2, by 0.39 eV an atom. The model keeps such atoms on top, for another dose to remove, so a real film may be less pure, or that solid. Its outcome depends on steps whose tops weren't found. The precursor's carbon has no sink in the model's main runs, so any that stays shuts the face, and limits the growth by assumption. A lack of deposition by the precursor alone, or a window's upper end, is therefore no sign that it's stable. In the other limit, if its carbon can also become graphite with no barrier, which may be too easy, the precursor alone first goes on depositing at 150 °C in rev-vdW-DF2. Only bare C atoms and chains become graphite, so any other fragments can jam the face, and delay that by over 100 K. RhO2 leaves as fast as its vapour pressure in the model allows at 350 to 400 °C in RPBE. That rate is an upper bound, and the pressure can be several powers of ten off, so any etching, onset or end of growth there is unsure. Up to 400 °C the film is etched as RhO2 in only some functionals (375 to 400 °C in RPBE), so that may be their error. At 375 °C that gas's vapour pressure is about 1e-17 Pa in rev-vdW-DF2, 1e-23 Pa in r²SCAN+rVV10, 1e-18 Pa in optB88-vdW and 1e-5 Pa in RPBE.", "rev-vdW-DF2": 300.0, "r²SCAN+rVV10": 200.0, "optB88-vdW": 300.0, "RPBE": 0.0}, {"member": "O2 and then CH3OH", "note": "With shared crowding, 0 K. The precursor's own deposition leaves 50 K of rev-vdW-DF2's window if its carbon can also become graphite with no barrier. At 250 °C rev-vdW-DF2 favours solid C after Rh(C2H4)2(acac), by 1.01 eV an atom; and RhO2 after O2, by 0.38 eV an atom; and C after CH3OH, by 0.21 eV an atom. The model keeps such atoms on top, for another dose to remove, so a real film may be less pure, or that solid. Its outcome depends on steps whose tops weren't found. The precursor's carbon has no sink in the model's main runs, so any that stays shuts the face, and limits the growth by assumption. A lack of deposition by the precursor alone, or a window's upper end, is therefore no sign that it's stable. In the other limit, if its carbon can also become graphite with no barrier, which may be too easy, the precursor alone first goes on depositing at 150 °C in rev-vdW-DF2. Only bare C atoms and chains become graphite, so any other fragments can jam the face, and delay that by over 100 K. RhO2 leaves as fast as its vapour pressure in the model allows at 350 to 400 °C in RPBE. That rate is an upper bound, and the pressure can be several powers of ten off, so any etching, onset or end of growth there is unsure. Up to 400 °C the film is etched as RhO2 in only some functionals (375 to 400 °C in RPBE), so that may be their error. At 375 °C that gas's vapour pressure is about 1e-17 Pa in rev-vdW-DF2, 1e-23 Pa in r²SCAN+rVV10, 1e-18 Pa in optB88-vdW and 1e-5 Pa in RPBE.", "rev-vdW-DF2": 325.0, "r²SCAN+rVV10": 200.0, "optB88-vdW": 325.0, "RPBE": 0.0}, {"member": "O2 and then H2", "note": "With shared crowding, 250 K. The precursor's own deposition leaves 75 K of rev-vdW-DF2's window if its carbon can also become graphite with no barrier. At 250 °C rev-vdW-DF2 favours solid C after Rh(C2H4)2(acac), by 1.03 eV an atom; and RhO2 after O2, by 0.38 eV an atom. The model keeps such atoms on top, for another dose to remove, so a real film may be less pure, or that solid. The precursor's carbon has no sink in the model's main runs, so any that stays shuts the face, and limits the growth by assumption. A lack of deposition by the precursor alone, or a window's upper end, is therefore no sign that it's stable. In the other limit, if its carbon can also become graphite with no barrier, which may be too easy, the precursor alone first goes on depositing at 150 °C in rev-vdW-DF2. Only bare C atoms and chains become graphite, so any other fragments can jam the face, and delay that by over 100 K. RhO2 leaves as fast as its vapour pressure in the model allows at 350 to 400 °C in RPBE. That rate is an upper bound, and the pressure can be several powers of ten off, so any etching, onset or end of growth there is unsure. Up to 400 °C the film is etched as RhO2 in only some functionals (375 to 400 °C in RPBE), so that may be their error. At 375 °C that gas's vapour pressure is about 1e-17 Pa in rev-vdW-DF2, 1e-23 Pa in r²SCAN+rVV10, 1e-18 Pa in optB88-vdW and 1e-5 Pa in RPBE.", "rev-vdW-DF2": 325.0, "r²SCAN+rVV10": 325.0, "optB88-vdW": 350.0, "RPBE": 0.0}, {"member": "O2 and then NH3", "note": "With shared crowding, 25 K. The precursor's own deposition leaves 50 K of rev-vdW-DF2's window if its carbon can also become graphite with no barrier. At 275 °C rev-vdW-DF2 favours solid C after Rh(C2H4)2(acac), by 1.02 eV an atom; and RhO2 after O2, by 0.39 eV an atom; and RhO2 after NH3, by 0.39 eV an atom. The model keeps such atoms on top, for another dose to remove, so a real film may be less pure, or that solid. Its outcome depends on steps whose tops weren't found. The precursor's carbon has no sink in the model's main runs, so any that stays shuts the face, and limits the growth by assumption. A lack of deposition by the precursor alone, or a window's upper end, is therefore no sign that it's stable. In the other limit, if its carbon can also become graphite with no barrier, which may be too easy, the precursor alone first goes on depositing at 150 °C in rev-vdW-DF2. Only bare C atoms and chains become graphite, so any other fragments can jam the face, and delay that by over 100 K. RhO2 leaves as fast as its vapour pressure in the model allows at 350 to 400 °C in RPBE. That rate is an upper bound, and the pressure can be several powers of ten off, so any etching, onset or end of growth there is unsure. Up to 400 °C the film is etched as RhO2 in only some functionals (375 to 400 °C in RPBE), so that may be their error. At 375 °C that gas's vapour pressure is about 1e-17 Pa in rev-vdW-DF2, 1e-23 Pa in r²SCAN+rVV10, 1e-18 Pa in optB88-vdW and 1e-5 Pa in RPBE.", "rev-vdW-DF2": 300.0, "r²SCAN+rVV10": 225.0, "optB88-vdW": 300.0, "RPBE": 0.0}, {"member": "O3", "note": "With shared crowding, 50 K. The precursor's own deposition leaves 50 K of rev-vdW-DF2's window if its carbon can also become graphite with no barrier. At 275 °C rev-vdW-DF2 favours solid C after Rh(C2H4)2(acac), by 1.02 eV an atom; and RhO2 after O3, by 1.21 eV an atom. The model keeps such atoms on top, for another dose to remove, so a real film may be less pure, or that solid. Its outcome depends on steps whose tops weren't found. The precursor's carbon has no sink in the model's main runs, so any that stays shuts the face, and limits the growth by assumption. A lack of deposition by the precursor alone, or a window's upper end, is therefore no sign that it's stable. In the other limit, if its carbon can also become graphite with no barrier, which may be too easy, the precursor alone first goes on depositing at 150 °C in rev-vdW-DF2. Only bare C atoms and chains become graphite, so any other fragments can jam the face, and delay that by over 100 K. RhO2 leaves as fast as its vapour pressure in the model allows at 350 °C in RPBE. That rate is an upper bound, and the pressure can be several powers of ten off, so any etching, onset or end of growth there is unsure. ", "rev-vdW-DF2": 300.0, "r²SCAN+rVV10": 275.0, "optB88-vdW": 275.0, "RPBE": 0.0}, {"member": "O3 and then H2", "note": "With shared crowding, 150 K. The precursor's own deposition leaves 125 K of rev-vdW-DF2's window if its carbon can also become graphite with no barrier. At 225 °C rev-vdW-DF2 favours solid C after Rh(C2H4)2(acac), by 1.02 eV an atom; and RhO2 after O3, by 1.27 eV an atom. The model keeps such atoms on top, for another dose to remove, so a real film may be less pure, or that solid. Its outcome depends on steps whose tops weren't found. The precursor's carbon has no sink in the model's main runs, so any that stays shuts the face, and limits the growth by assumption. A lack of deposition by the precursor alone, or a window's upper end, is therefore no sign that it's stable. In the other limit, if its carbon can also become graphite with no barrier, which may be too easy, the precursor alone first goes on depositing at 150 °C in rev-vdW-DF2. Only bare C atoms and chains become graphite, so any other fragments can jam the face, and delay that by over 100 K. At 75 °C in optB88-vdW, where no growth is given, Rh starts to deposit within 200 more cycles, though perhaps not as the pure film. A functional was run so long at one temperature at most, so growth may start late at others too. At 75 °C in r²SCAN+rVV10 the cycles don't settle, but swing, and their mean is given. Such swings need the model's uniform layer, and may not be real.", "rev-vdW-DF2": 375.0, "r²SCAN+rVV10": 350.0, "optB88-vdW": 325.0, "RPBE": 0.0}, {"member": "Si2H6", "note": "The precursor's carbon has no sink in the model's main runs, so any that stays shuts the face, and limits the growth by assumption. A lack of deposition by the precursor alone, or a window's upper end, is therefore no sign that it's stable. In the other limit, if its carbon can also become graphite with no barrier, which may be too easy, the precursor alone first goes on depositing at 150 °C in rev-vdW-DF2. Only bare C atoms and chains become graphite, so any other fragments can jam the face, and delay that by over 100 K. Near or below the simulated amounts of CHC*, DFT's layers rebuild the face or react, so their saturation is unsure, and a real face may go on reacting.", "rev-vdW-DF2": 0.0, "r²SCAN+rVV10": 0.0, "optB88-vdW": 0.0, "RPBE": 0.0}, {"member": "SiH4", "note": "The precursor's carbon has no sink in the model's main runs, so any that stays shuts the face, and limits the growth by assumption. A lack of deposition by the precursor alone, or a window's upper end, is therefore no sign that it's stable. In the other limit, if its carbon can also become graphite with no barrier, which may be too easy, the precursor alone first goes on depositing at 150 °C in rev-vdW-DF2. Only bare C atoms and chains become graphite, so any other fragments can jam the face, and delay that by over 100 K. Near or below the simulated amounts of CHC*, DFT's layers rebuild the face or react, so their saturation is unsure, and a real face may go on reacting.", "rev-vdW-DF2": 0.0, "r²SCAN+rVV10": 0.0, "optB88-vdW": 0.0, "RPBE": 0.0}, {"member": "Zn(C2H5)2", "note": "The precursor's carbon has no sink in the model's main runs, so any that stays shuts the face, and limits the growth by assumption. A lack of deposition by the precursor alone, or a window's upper end, is therefore no sign that it's stable. In the other limit, if its carbon can also become graphite with no barrier, which may be too easy, the precursor alone first goes on depositing at 150 °C in rev-vdW-DF2. Only bare C atoms and chains become graphite, so any other fragments can jam the face, and delay that by over 100 K. Zn leaves as fast as its vapour pressure in the model allows at 200 to 650 °C in r²SCAN+rVV10. That rate is an upper bound, and the pressure can be several powers of ten off, so any etching, onset or end of growth there is unsure. Near or below the simulated amounts of CHC*, DFT's layers rebuild the face or react, so their saturation is unsure, and a real face may go on reacting.", "rev-vdW-DF2": 0.0, "r²SCAN+rVV10": 0.0, "optB88-vdW": 0.0, "RPBE": 0.0}, {"member": "chd", "note": "The precursor's carbon has no sink in the model's main runs, so any that stays shuts the face, and limits the growth by assumption. A lack of deposition by the precursor alone, or a window's upper end, is therefore no sign that it's stable. In the other limit, if its carbon can also become graphite with no barrier, which may be too easy, the precursor alone first goes on depositing at 150 °C in rev-vdW-DF2. Only bare C atoms and chains become graphite, so any other fragments can jam the face, and delay that by over 100 K.", "rev-vdW-DF2": 0.0, "r²SCAN+rVV10": 25.0, "optB88-vdW": 0.0, "RPBE": 0.0}], "agreement": {"margin": 25.0, "all methods but RPBE": {"on_each_member's_sign": {"agree": 15, "disagree": 0, "too_close_to_tell": 14}, "on_each_pair's_order": {"agree": 267, "disagree": 9, "too_close_to_tell": 130}}, "all methods": {"on_each_member's_sign": {"agree": 0, "disagree": 0, "too_close_to_tell": 29}, "on_each_pair's_order": {"agree": 0, "disagree": 9, "too_close_to_tell": 397}}, "r²SCAN+rVV10 against rev-vdW-DF2": {"on_each_member's_sign": {"agree": 15, "disagree": 0, "too_close_to_tell": 14}, "on_each_pair's_order": {"agree": 274, "disagree": 5, "too_close_to_tell": 127}, "mean_difference": -19.8, "mean_absolute_difference_as_percent_of_the_mean_size": 17.8, "mean_absolute_difference_in_changes_between_members_as_percent_of_their_mean_size": 22.4}, "optB88-vdW against rev-vdW-DF2": {"on_each_member's_sign": {"agree": 15, "disagree": 0, "too_close_to_tell": 14}, "on_each_pair's_order": {"agree": 276, "disagree": 0, "too_close_to_tell": 130}, "mean_difference": -0.862, "mean_absolute_difference_as_percent_of_the_mean_size": 7.2, "mean_absolute_difference_in_changes_between_members_as_percent_of_their_mean_size": 10.7}, "RPBE against rev-vdW-DF2": {"on_each_member's_sign": {"agree": 0, "disagree": 0, "too_close_to_tell": 29}, "on_each_pair's_order": {"agree": 0, "disagree": 0, "too_close_to_tell": 406}, "mean_difference": -131.0, "mean_absolute_difference_as_percent_of_the_mean_size": 100.0, "mean_absolute_difference_in_changes_between_members_as_percent_of_their_mean_size": 100.0}}}]}